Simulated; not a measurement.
{"formula": "LiNb2Po4OCl10", "space_group": "P1", "property": "Bader charges", "method": {"name": "r²SCAN+rVV10, with Bader's analysis of the density", "program": "our DFT code", "known_error": "In our tests on over 100 crystals, our DFT code's and VASP's mean charges of an element differed by 0.01 e in the median, and by about 0.3 e at most, in perchlorates, where our DFT code's match a calculation with all the electrons."}, "notes": ["Sites are numbered by element in the order of the structure's list, and are given only where an element's atoms differ by 0.05 e or more.", "A Bader charge is not an oxidation state: in a salt it's usually smaller, and in an alloy it also counts how the atoms share the space.", "Our own script averages the atoms' charges, and gives any maximum of the density on a bond between two like atoms of a non-metal or metalloid to those atoms.", "Electrons between the atoms, as in an electride, count as an atom's unless the density has a maximum there.", "The values leave out spin–orbit coupling.", "The remaining notes are on the crystal's structure and ground state.", "Nearly all the compounds of Po from which the hull is built are copies of like elements' compounds, so a missing competing phase is likelier than usual.", "The ground state's band edges weren't searched for again with spin–orbit coupling, so its gap with that may be too wide. The ground state's two gaps alone don't show whether spin–orbit coupling has inverted the bands.", "Without a U, r²SCAN+rVV10 can turn an insulating oxide or halide with moments into a metal.", "r²SCAN+rVV10 can give a metal moments that are too large, or that the real one lacks, and can choose the wrong order."], "caution": "The crystal's structure or ground state is in some doubt; see the notes after the results.", "values": {"mean_charges_e": {"Li": 0.9, "Nb": 2.46, "Po": 0.38, "O": -1.08, "Cl": -0.62}, "charges_of_unlike_sites_e": {"Nb1": 2.52, "Nb2": 2.39, "Cl1": -0.7, "Cl2": -0.66, "Cl3": -0.55, "Cl4": -0.58, "Cl5": -0.64, "Cl6": -0.64, "Cl7": -0.57, "Cl8": -0.67, "Cl9": -0.52, "Cl10": -0.69}, "mean_basin_volumes_Å3": {"Li": 3.5, "Nb": 10.9, "Po": 38.6, "O": 14.1, "Cl": 30.2}}, "structure": {"cell": {"a": 6.586, "b": 8.81, "c": 9.04, "alpha": 81.95, "beta": 86.41, "gamma": 72.9}, "sites": [["Li", "1a", -0.002, 0.0028, -0.0076], ["Nb", "1a", 0.5294, 0.7274, 0.8633], ["Nb", "1a", 0.5107, 0.0203, 0.1362], ["Po", "1a", 0.1159, 0.5795, 0.4761], ["Po", "1a", 0.2303, 0.2777, 0.6652], ["Po", "1a", 0.8156, 0.4779, 0.3235], ["Po", "1a", 0.9277, 0.1766, 0.5138], ["O", "1a", 0.508, 0.8789, 0.9952], ["Cl", "1a", 0.1566, 0.8847, 0.7836], ["Cl", "1a", 0.1592, 0.1833, 0.0677], ["Cl", "1a", 0.3759, 0.5782, 0.0493], ["Cl", "1a", 0.3835, 0.8657, 0.3338], ["Cl", "1a", 0.5101, 0.546, 0.6887], ["Cl", "1a", 0.5303, 0.2094, 0.2995], ["Cl", "1a", 0.6423, 0.8893, 0.6628], ["Cl", "1a", 0.6587, 0.1742, 0.9333], ["Cl", "1a", 0.8738, 0.5837, 0.9234], ["Cl", "1a", 0.8774, 0.8607, 0.2003]], "relaxed_in": "r²SCAN+rVV10", "starting_structure": "a guess, made by putting other elements into another crystal's structure, with its cell estimated from like compounds, by learned potentials and a fit to DFT's volumes"}, "ground_state": {"method": "r²SCAN+rVV10", "program": "our DFT code", "energy_above_hull_meV_per_atom": 35, "magnetic_order": "antiferromagnetic", "kind_of_order_is_decided_in_this_method": false}, "notes_on_the_results": {"notes": ["The remaining notes are on the crystal's structure and ground state.", "The magnetic order is undecided, since the lowest states are too close to rank with confidence.", "The ground state's Fermi level lies about 0.2 eV above a gap of about 0.8 eV, with 2 electrons between them for every 36 atoms."]}, "run_times": {"this_property": ["Our DFT code, r²SCAN+rVV10 single point with Bader charges (36 atoms, 112 k-points, spin-polarised): 25 min on 16 vCPUs (Intel Xeon)."]}}